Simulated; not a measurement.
{"material": "I-4 Ni₃P(101) on P4₁2₁2 TeO₂(101)", "family": "metals on semiconductors and insulators", "design": {"substrate": "TeO2", "film": "Ni3P", "fit": 1}, "method": "One abrupt interface between two stoichiometric slabs in vacuum, at 0 K, with the film strained to the substrate. Indices are on the axes of each space group's standard setting. Each crystal was relaxed beforehand in r²SCAN+rVV10 in VASP. The learned potential PET-MAD ranked its faces and endings, and with D3 chose the arrangement, and but for magnetic metals and some other magnets set the film's thinning and inner displacements and each slab's far face, which DFT holds as they are. r²SCAN+rVV10 in our DFT code (PAW, 480 eV, dipole correction) relaxed up to 6 Å on each side of the interface, and the same atoms of each slab alone, for up to three pairs of endings. The values are those of the pair with the highest work of separation less the cost of its two cuts, which is the potential's less what the bare slabs gain in DFT. Band edges are those of the unstrained bulk crystals in HSE06, plus any spin–orbit shift from r²SCAN in VASP, lined up by the atoms' potentials in each slab's middle, and followed to the interface along any field there.", "check_against_measurements": {"summary": "The barriers were compared with published measurements on 249 pairs, whatever face was measured and with a pair's two barriers related by its measured gap, and were 0.45 eV off for electrons and 0.53 for holes (root mean square), with the largest misses on wide gaps. Their differences between two substrates under one metal beat predicting none, though for electrons only narrowly without the gaps of over 5 eV, but those between two metals on one substrate didn't: they were 0.44 eV off against 0.38, though 70% of those measured at 0.2 eV or more had the right sign. The works were compared with those of 62 pairs, mostly from liquid drops on ceramics or glass and then raised by 28% (the median by which the solid metals' calculated surface energies exceed their liquids' measured surface tensions), and were 0.76 J/m² too high on average, most of all on nitrides, SiC and diamond, and their differences were worse than predicting none (1.04 against 0.54 J/m²). The dipole is unchecked. Where two metals' barriers were calculated to differ by 0.65 eV or more, the measured difference was typically a third of that, so a ranking of metals is the calculation's, and may not hold in real contacts. The 25 electron barriers that were calculated at 0.6 eV or less, with 1.5 eV or more for holes, were 0.5 eV too low on average. About a fifth of the library was added after this comparison: most of its magnets, ordered alloys and semimetals, every crystal of over 24 atoms, and those with Pr, Nd or a noble gas. Eleven electron barriers with those metals, seven of them Cr's, were then 0.77 eV off, or 0.43 without Cr on BN, which was 2.2 eV too low. Three more were stopped unfinished.", "properties": {"electron barrier": {"bar": "missed, with an error in a change of substrate of 0.63 eV, against a bar of 0.40 and 1.31 for predicting no change", "least_change_taken_as_resolved": "0.65 eV"}, "hole barrier": {"bar": "missed, with an error in a change of substrate of 0.80 eV, against a bar of 0.40 and 1.71 for predicting no change", "least_change_taken_as_resolved": "0.8 eV"}}, "failed": {"a barrier's change between two metals on one substrate": "an error of 0.44 eV, against a bar of 0.40 and 0.38 for predicting no change", "work of separation": "an error in a change of 1.04 J/m², against a bar of 0.45 and 0.54 for predicting no change"}}, "known_limit": "Against measurements of liquid metals on crystals with a gap, this method's works of separation did worse than predicting no change. They are those of ideal, clean faces, and can be many times the measured ones, above all on diamond, SiC and nitrides.", "warnings": ["Nothing tests how far the two crystals would react in time, or whether this interface could be grown. Other faces, endings or oxygen contents can give very different values."], "caution": "Some of these results are doubtful; see the notes after them.", "substrate": {"formula": "TeO2", "space_group": "P4_12_12", "lattice_lengths_A": [4.776, 4.776, 7.6], "face": "(101)", "cells_in_the_ending": 1, "outer_planes_before_relaxing": "TeO₂, TeO at 0.9 Å, O at 1.2 Å, TeO at 1.7 Å", "on_the_relaxed_bare_face": "each element's outermost atom lies at a depth of 0.0 Å for O and 0.1 Å for Te", "hse06_gap_eV": 4.13, "r2scan_rvv10_gap_without_spin_orbit_coupling_eV": 3.46, "spin_orbit_coupling_included": true, "bare_ionisation_energy_eV": 7.07, "bare_electron_affinity_eV": 2.94}, "film": {"formula": "Ni3P", "space_group": "I-4", "lattice_lengths_A": [8.844, 8.844, 4.317], "face": "(101)", "cells_in_the_ending": 1, "outer_planes_before_relaxing": "Ni₃, P at 0.3 Å, NiP at 0.7 Å, Ni₂ at 1.2 Å", "on_the_relaxed_bare_face": "each element's outermost atom lies at a depth of 0.0 Å for Ni and 0.1 Å for P", "note": "The lattice lengths are the unstrained crystal's, and the bare levels the strained film's.", "bare_work_function_eV": 4.89}, "fit": "2 cells of Ni₃P(101) on 2 of TeO₂(101), with [010] along [10-1], in 85.7 Å² and 216 atoms; the film is strained by +1.5% and −2.9% in the plane and +0.9% along its normal", "values": {"electron_barrier_eV": 2.13, "hole_barrier_eV": 1.99, "work_of_separation_J_per_m2": 1.04, "shortest_distance_across_A": 1.87, "interface_dipole_eV": -0.18}, "standard_errors": {"work_of_separation_J_per_m2": 0.07, "electron_barrier_eV": 0.05, "hole_barrier_eV": 0.05, "interface_dipole_eV": 0.12, "shortest_distance_across_A": 0.14}, "definitions": {"electron_barrier_eV": "The substrate's conduction edge less the Fermi level.", "hole_barrier_eV": "The Fermi level less the substrate's valence edge.", "work_of_separation_J_per_m2": "The energy to part the interface into two relaxed slabs, with the film still strained.", "shortest_distance_across_A": "The shortest distance between an atom of the substrate and one of the film.", "interface_dipole_eV": "How far joining raises the film's levels against the substrate's, from where a common vacuum level puts them.", "standard_errors": "Rough allowances for tied endings, a field in a slab, charge in r²SCAN's bands or a semimetal's gap on the k-mesh. They aren't statistical, and leave out the method's own error."}, "search": ["the learned potential PET-MAD, with D3's dispersion, relaxed 96 placings of 3 pairs of endings, and has a work of separation of 1.09 J/m² for this one", "TeO₂ ends, before relaxing and in one cell of its face, in TeO₂, TeO at 0.9 Å, O at 1.2 Å, TeO at 1.7 Å", "Ni₃P ends, before relaxing and in one cell of its face, in Ni₃, P at 0.3 Å, NiP at 0.7 Å, Ni₂ at 1.2 Å"], "other_endings": ["in the same DFT with Ni₃P ending in NiP, Ni₃ at 0.7 Å, Ni₂ at 1.2 Å, P at 1.7 Å, which ranks 0.03 J/m² behind: electron barrier 2.03 eV, hole barrier 2.09 eV, dipole +0.06 eV and work of separation 0.90 J/m², with a bare work function of 5.04 eV for Ni₃P and P–O nearest across (its joined cell's furthest atom, of O, moved 1.95 Å; less sure, for a rearranged joined cell and the start of a reaction or of mixing)", "in the same DFT with Ni₃P ending in Ni₂, P at 0.6 Å, Ni₃ at 1.2 Å, P at 1.4 Å (the cut goes through a plane of Ni₃, and leaves it partly filled, with Ni₂), which ranks 0.11 J/m² behind: electron barrier 1.81 eV, hole barrier 2.32 eV, dipole +0.05 eV and work of separation 1.00 J/m², with a bare work function of 4.80 eV for Ni₃P and Ni–O nearest across (its joined cell's furthest atom, of O, moved 0.56 Å)", "another pair of endings ties with the first, in this ranking or in the potential's alone, so its values could have come first"], "bonding": "shortest distance across 1.87 Å (Ni–O, the film's atom first); contacts within 1.17 times their covalent radii and 0.7 Å of both atoms' shortest: Ni–O 5.8 per nm² at 1.87–1.99 Å, Ni–Te 5.8 per nm² at 2.47–2.61 Å", "structure": {"cell_A": [[0.0, 8.976, 0.0], [-9.552, 0.0, 0.0], [0.0, 0.0, 44.8]], "symbols": "Te O O O Te O O Te O O O Te Te O O O Te O O Te O O O Te Te O O O Te O O Te O O O Te Te O O O Te O O Te O O O Te Te O O O Te O O Te O O O Te Te O O O Te O O Te O O O Te Te O O O Te O O Te O O O Te Te O O O Te O O Te O O O Te Te O O O Te O O Te O O O Te Te O O O Te O O Te O O O Te P Ni Ni Ni Ni Ni Ni P Ni Ni Ni P P Ni Ni Ni P Ni Ni Ni Ni Ni Ni P Ni Ni Ni P P Ni Ni Ni P Ni Ni Ni Ni Ni Ni P Ni Ni Ni P P Ni Ni Ni P Ni Ni Ni Ni Ni Ni P Ni Ni Ni P P Ni Ni Ni P Ni Ni Ni Ni Ni Ni P Ni Ni Ni P P Ni Ni Ni P Ni Ni Ni Ni Ni Ni P Ni Ni Ni P P Ni Ni Ni", "substrate_atoms": 120, "positions_from_the_learned_potential_A": [[-0.04, 7.47, 6.65], [-4.05, 5.41, 6.79], [-0.91, 0.23, 6.55], [-0.75, 2.97, 7.05], [-2.1, 1.7, 7.38], [-1.4, 6.71, 7.73], [-3.74, 8.15, 8.14], [-4.61, 4.39, 8.27], [-3.21, 3.12, 8.53], [-3.16, 5.57, 9.42], [-1.66, 1.05, 9.12], [-2.5, 7.32, 9.41], [-0.09, 1.4, 10.56], [-4.12, 7.74, 10.72], [-0.65, 3.18, 10.77], [-1.15, 5.8, 11.28], [-2.28, 4.29, 11.58], [-1.23, 0.51, 11.78], [-3.62, 1.86, 12.2], [-4.67, 7.05, 12.41], [-3.54, 5.57, 12.69], [-3.04, 8.14, 13.22], [-1.73, 3.69, 13.28], [-2.5, 0.96, 13.42], [-0.11, 3.95, 14.61], [-4.12, 1.22, 14.75], [-0.66, 5.74, 14.81], [-1.16, 8.32, 15.34], [-2.28, 6.83, 15.62], [-1.23, 3.05, 15.83], [-3.62, 4.4, 16.25], [-4.67, 0.62, 16.45], [-3.54, 8.11, 16.74], [-3.04, 1.71, 17.26], [-1.73, 6.23, 17.33], [-2.5, 3.5, 17.46], [-0.11, 6.49, 18.66], [-4.12, 3.76, 18.79], [-0.66, 8.29, 18.86], [-1.16, 1.88, 19.38], [-2.28, 0.4, 19.67], [-1.23, 5.59, 19.87], [-3.62, 6.94, 20.29], [-4.65, 3.18, 20.51], [-3.56, 1.67, 20.82], [-2.97, 4.21, 21.26], [-1.65, 8.8, 21.37], [-2.49, 6.02, 21.5], [-9.54, 0.13, 22.71], [-4.18, 6.15, 22.75], [-0.6, 1.88, 23.02], [-1.23, 4.47, 23.65], [-2.38, 2.89, 23.89], [-1.09, 8.09, 23.92], [-3.42, 0.53, 23.98], [-4.76, 5.62, 24.48], [-3.72, 4.07, 24.86], [-2.97, 6.66, 25.26], [-1.85, 2.2, 25.54], [-2.46, 8.56, 25.38], [-4.82, 7.47, 6.65], [-8.83, 5.41, 6.79], [-5.68, 0.23, 6.55], [-5.52, 2.97, 7.05], [-6.88, 1.7, 7.38], [-6.18, 6.71, 7.73], [-8.52, 8.15, 8.14], [-9.38, 4.39, 8.27], [-7.99, 3.12, 8.53], [-7.93, 5.57, 9.42], [-6.44, 1.05, 9.12], [-7.28, 7.32, 9.41], [-4.87, 1.4, 10.56], [-8.89, 7.74, 10.72], [-5.42, 3.18, 10.77], [-5.92, 5.8, 11.28], [-7.05, 4.29, 11.58], [-6.01, 0.51, 11.78], [-8.4, 1.86, 12.2], [-9.44, 7.05, 12.41], [-8.32, 5.57, 12.69], [-7.82, 8.14, 13.22], [-6.51, 3.69, 13.28], [-7.27, 0.96, 13.42], [-4.88, 3.95, 14.61], [-8.9, 1.22, 14.75], [-5.43, 5.74, 14.81], [-5.93, 8.32, 15.34], [-7.05, 6.83, 15.62], [-6.01, 3.05, 15.83], [-8.4, 4.4, 16.25], [-9.44, 0.62, 16.45], [-8.32, 8.11, 16.74], [-7.82, 1.71, 17.26], [-6.51, 6.23, 17.33], [-7.27, 3.5, 17.46], [-4.88, 6.49, 18.66], [-8.9, 3.76, 18.79], [-5.43, 8.29, 18.86], [-5.93, 1.88, 19.38], [-7.05, 0.4, 19.67], [-6.01, 5.59, 19.87], [-8.4, 6.94, 20.29], [-9.45, 3.17, 20.51], [-8.34, 1.66, 20.82], [-7.81, 4.22, 21.28], [-6.6, 8.76, 21.4], [-7.27, 6.01, 21.51], [-4.91, 0.06, 22.63], [-8.82, 6.22, 22.95], [-5.59, 1.83, 23.05], [-6.13, 4.43, 23.54], [-7.17, 2.84, 23.91], [-5.81, 8.05, 23.96], [-8.16, 0.57, 24.4], [-0.01, 5.71, 24.61], [-8.48, 4.25, 25.21], [-7.55, 6.95, 25.66], [-6.56, 2.46, 25.68], [-6.93, 8.76, 25.75], [-3.16, 8.66, 38.25], [-6.18, 3.06, 37.73], [-6.65, 5.76, 37.56], [-4.45, 7.1, 37.35], [-7.38, 0.85, 37.26], [-4.91, 0.57, 37.19], [-8.58, 7.26, 36.71], [-6.48, 7.88, 36.85], [-0.17, 0.3, 36.17], [-2.84, 8.57, 35.95], [-6.04, 2.23, 35.53], [-8.25, 1.84, 35.55], [-4.18, 1.2, 35.19], [-6.84, 6.35, 35.13], [-4.98, 7.99, 34.96], [-7.31, 8.93, 34.91], [-6.06, 4.21, 34.4], [-9.0, 7.55, 33.99], [-4.7, 5.78, 33.8], [-7.43, 2.6, 33.51], [-5.57, 0.82, 33.4], [-3.11, 0.52, 33.29], [-6.7, 7.26, 32.86], [-4.63, 7.86, 32.73], [-7.86, 0.3, 32.26], [-0.96, 8.58, 32.16], [-8.95, 6.74, 31.68], [-6.4, 1.86, 31.65], [-7.12, 5.68, 31.29], [-5.0, 6.3, 31.24], [-3.08, 7.99, 31.13], [-5.52, 8.94, 30.99], [-8.95, 8.65, 30.5], [-7.14, 7.46, 30.0], [-7.64, 1.28, 29.85], [-5.58, 2.59, 29.64], [-3.75, 0.85, 29.58], [-6.05, 4.98, 29.42], [-4.93, 7.28, 28.93], [-2.82, 7.85, 28.94], [-6.03, 0.36, 28.27], [-8.53, 8.49, 28.24], [-7.15, 6.53, 27.54], [-4.4, 1.99, 27.79], [-5.14, 5.63, 27.5], [-7.86, 1.84, 27.24], [-5.98, 3.53, 27.23], [-3.81, 8.94, 27.33], [-7.93, 4.17, 38.25], [-1.41, 7.54, 37.73], [-1.88, 1.27, 37.56], [-9.23, 2.61, 37.35], [-2.61, 5.33, 37.26], [-0.14, 5.06, 37.19], [-3.81, 2.78, 36.71], [-1.71, 3.39, 36.85], [-4.95, 4.79, 36.17], [-7.62, 4.08, 35.95], [-1.26, 6.72, 35.53], [-3.47, 6.33, 35.55], [-8.96, 5.69, 35.19], [-2.06, 1.86, 35.13], [-0.2, 3.5, 34.96], [-2.53, 4.44, 34.91], [-1.29, 8.69, 34.4], [-4.22, 3.06, 33.99], [-9.48, 1.29, 33.8], [-2.65, 7.09, 33.51], [-0.8, 5.31, 33.4], [-7.89, 5.0, 33.29], [-1.92, 2.77, 32.86], [-9.41, 3.37, 32.73], [-3.09, 4.78, 32.26], [-5.76, 4.09, 32.17], [-4.19, 2.27, 31.68], [-1.62, 6.35, 31.67], [-2.33, 1.22, 31.32], [-0.19, 1.82, 31.25], [-7.85, 3.5, 31.07], [-0.72, 4.47, 30.99], [-4.21, 4.18, 30.51], [-2.36, 3.0, 30.0], [-2.88, 5.78, 29.88], [-0.8, 7.08, 29.69], [-8.52, 5.3, 29.47], [-1.27, 0.52, 29.5], [-0.07, 2.83, 29.0], [-7.54, 3.38, 28.81], [-1.31, 4.8, 28.34], [-3.8, 4.08, 28.3], [-2.17, 2.32, 27.51], [-9.43, 6.35, 27.77], [-0.28, 1.17, 27.61], [-3.1, 6.4, 27.3], [-1.22, 8.12, 27.43], [-8.55, 4.37, 27.16]], "relaxed_positions_A": [[-0.04, 7.47, 6.65], [-4.05, 5.41, 6.79], [-0.91, 0.23, 6.55], [-0.75, 2.97, 7.05], [-2.1, 1.7, 7.38], [-1.4, 6.71, 7.73], [-3.74, 8.15, 8.14], [-4.61, 4.39, 8.27], [-3.21, 3.12, 8.53], [-3.16, 5.57, 9.42], [-1.66, 1.05, 9.12], [-2.5, 7.32, 9.41], [-0.09, 1.4, 10.56], [-4.12, 7.74, 10.72], [-0.65, 3.18, 10.77], [-1.15, 5.8, 11.28], [-2.28, 4.29, 11.58], [-1.23, 0.51, 11.78], [-3.62, 1.86, 12.2], [-4.67, 7.05, 12.41], [-3.54, 5.57, 12.69], [-3.04, 8.14, 13.22], [-1.73, 3.69, 13.28], [-2.5, 0.96, 13.42], [-0.11, 3.95, 14.61], [-4.12, 1.22, 14.75], [-0.66, 5.74, 14.81], [-1.16, 8.32, 15.34], [-2.28, 6.83, 15.62], [-1.23, 3.05, 15.83], [-3.62, 4.4, 16.25], [-4.67, 0.62, 16.45], [-3.54, 8.11, 16.74], [-3.04, 1.71, 17.26], [-1.73, 6.23, 17.33], [-2.5, 3.5, 17.46], [-0.11, 6.49, 18.66], [-4.12, 3.76, 18.79], [-0.66, 8.29, 18.86], [-1.16, 1.88, 19.38], [-2.28, 0.4, 19.67], [-1.23, 5.59, 19.87], [-3.62, 6.94, 20.29], [-4.64, 3.2, 20.52], [-3.53, 1.71, 20.82], [-3.03, 4.3, 21.33], [-1.72, 8.74, 21.33], [-2.44, 6.1, 21.49], [-9.41, 0.31, 22.83], [-4.01, 6.41, 22.83], [-0.75, 1.96, 22.85], [-1.13, 4.41, 23.55], [-2.41, 2.94, 23.78], [-0.91, 8.39, 24.22], [-3.4, 0.52, 23.96], [-4.75, 5.67, 24.41], [-3.5, 4.28, 24.84], [-2.94, 6.87, 25.4], [-1.85, 2.21, 25.44], [-2.45, 8.75, 25.42], [-4.82, 7.47, 6.65], [-8.83, 5.41, 6.79], [-5.68, 0.23, 6.55], [-5.52, 2.97, 7.05], [-6.88, 1.7, 7.38], [-6.18, 6.71, 7.73], [-8.52, 8.15, 8.14], [-9.38, 4.39, 8.27], [-7.99, 3.12, 8.53], [-7.93, 5.57, 9.42], [-6.44, 1.05, 9.12], [-7.28, 7.32, 9.41], [-4.87, 1.4, 10.56], [-8.89, 7.74, 10.72], [-5.42, 3.18, 10.77], [-5.92, 5.8, 11.28], [-7.05, 4.29, 11.58], [-6.01, 0.51, 11.78], [-8.4, 1.86, 12.2], [-9.44, 7.05, 12.41], [-8.32, 5.57, 12.69], [-7.82, 8.14, 13.22], [-6.51, 3.69, 13.28], [-7.27, 0.96, 13.42], [-4.88, 3.95, 14.61], [-8.9, 1.22, 14.75], [-5.43, 5.74, 14.81], [-5.93, 8.32, 15.34], [-7.05, 6.83, 15.62], [-6.01, 3.05, 15.83], [-8.4, 4.4, 16.25], [-9.44, 0.62, 16.45], [-8.32, 8.11, 16.74], [-7.82, 1.71, 17.26], [-6.51, 6.23, 17.33], [-7.27, 3.5, 17.46], [-4.88, 6.49, 18.66], [-8.9, 3.76, 18.79], [-5.43, 8.29, 18.86], [-5.93, 1.88, 19.38], [-7.05, 0.4, 19.67], [-6.01, 5.59, 19.87], [-8.4, 6.94, 20.29], [-9.48, 3.16, 20.49], [-8.34, 1.67, 20.85], [-7.85, 4.25, 21.29], [-6.6, 8.75, 21.39], [-7.26, 6.02, 21.5], [-4.92, 0.01, 22.61], [-8.74, 6.27, 23.08], [-5.55, 1.83, 22.95], [-5.88, 4.51, 23.37], [-7.04, 2.8, 23.84], [-5.85, 8.08, 23.93], [-8.1, 0.99, 24.1], [-0.07, 5.65, 24.6], [-8.48, 4.33, 25.31], [-7.22, 7.2, 26.04], [-6.19, 2.62, 25.5], [-6.39, 8.92, 26.15], [-3.24, 8.53, 38.38], [-6.26, 2.93, 37.85], [-6.73, 5.63, 37.69], [-4.53, 6.97, 37.47], [-7.46, 0.72, 37.39], [-4.99, 0.44, 37.31], [-8.66, 7.13, 36.83], [-6.56, 7.75, 36.98], [-0.25, 0.17, 36.3], [-2.92, 8.44, 36.08], [-6.12, 2.1, 35.66], [-8.33, 1.71, 35.68], [-4.26, 1.07, 35.31], [-6.92, 6.22, 35.26], [-5.06, 7.86, 35.09], [-7.39, 8.8, 35.04], [-6.14, 4.08, 34.52], [-9.08, 7.42, 34.12], [-4.78, 5.65, 33.92], [-7.51, 2.47, 33.64], [-5.65, 0.69, 33.52], [-3.19, 0.39, 33.41], [-6.78, 7.13, 32.98], [-4.71, 7.73, 32.85], [-7.92, 0.19, 32.41], [-1.05, 8.46, 32.29], [-9.04, 6.6, 31.81], [-6.45, 1.76, 31.77], [-7.19, 5.54, 31.41], [-5.08, 6.16, 31.36], [-3.16, 7.85, 31.24], [-5.59, 8.81, 31.14], [-9.04, 8.56, 30.67], [-7.23, 7.34, 30.21], [-7.68, 1.18, 30.05], [-5.55, 2.4, 29.58], [-3.87, 0.61, 29.65], [-6.1, 4.82, 29.51], [-4.94, 7.05, 29.08], [-2.89, 7.72, 28.98], [-6.19, 0.03, 28.61], [-8.69, 8.39, 28.49], [-7.15, 6.55, 27.79], [-3.99, 1.99, 27.93], [-5.26, 5.49, 27.53], [-7.89, 1.56, 27.54], [-5.98, 3.35, 27.27], [-4.08, 8.85, 27.34], [-8.01, 4.04, 38.38], [-1.49, 7.41, 37.85], [-1.96, 1.14, 37.69], [-9.31, 2.48, 37.47], [-2.69, 5.2, 37.39], [-0.22, 4.93, 37.31], [-3.89, 2.64, 36.83], [-1.79, 3.26, 36.98], [-5.03, 4.66, 36.3], [-7.7, 3.95, 36.08], [-1.34, 6.59, 35.66], [-3.56, 6.2, 35.68], [-9.04, 5.56, 35.31], [-2.14, 1.73, 35.26], [-0.28, 3.37, 35.09], [-2.61, 4.31, 35.04], [-1.37, 8.56, 34.52], [-4.3, 2.93, 34.12], [-9.56, 1.16, 33.92], [-2.73, 6.96, 33.64], [-0.88, 5.18, 33.52], [-7.97, 4.87, 33.41], [-2.0, 2.64, 32.98], [-9.49, 3.24, 32.85], [-3.17, 4.65, 32.38], [-5.83, 3.96, 32.29], [-4.26, 2.15, 31.75], [-1.69, 6.2, 31.78], [-2.42, 1.1, 31.41], [-0.29, 1.71, 31.36], [-7.93, 3.4, 31.17], [-0.84, 4.28, 31.07], [-4.26, 4.05, 30.59], [-2.5, 2.76, 29.89], [-2.91, 5.66, 30.01], [-0.86, 6.98, 29.8], [-8.57, 5.19, 29.57], [-1.35, 0.4, 29.59], [-0.09, 2.73, 29.08], [-7.55, 3.25, 28.87], [-1.33, 4.78, 28.46], [-3.82, 4.12, 28.35], [-1.95, 2.66, 27.33], [-9.44, 6.27, 27.85], [-0.41, 1.09, 27.69], [-3.24, 6.34, 27.29], [-1.29, 8.01, 27.52], [-8.58, 4.3, 27.24]], "largest_force_eV_per_A": 0.045}, "notes_on_the_results": {"warnings": ["The crystals have begun to react or mix, and the values include that. These atoms have lost at least half of their shortest bonds to their own crystal, and are bonded to the other: 2 O of TeO₂ (from Te to Ni)."]}, "run_times": ["structure search with the learned potential PET-MAD and D3 (216 atoms): 1,088 s on 16 vCPUs (AMD EPYC).", "r²SCAN+rVV10 potentials and edges of a bulk crystal in our DFT code (12 atoms): 5 s on 16 vCPUs (AMD EPYC).", "HSE06 band edges of a bulk crystal in our DFT code (12 atoms): 10 s on 16 vCPUs (AMD EPYC).", "r²SCAN+rVV10 relaxation of a slab in our DFT code, 7 runs (96 to 216 atoms): 91 to 2,082 s each on 16 vCPUs (AMD EPYC, Intel Xeon).", "r²SCAN+rVV10 single point of a slab in our DFT code, 3 runs (216 atoms): 465 to 738 s each on 60 vCPUs (AMD EPYC).", "r²SCAN+rVV10 single point of a slab in our DFT code, 4 runs (96 to 120 atoms): 104 to 236 s each on 16 vCPUs (AMD EPYC, Intel Xeon)."]}